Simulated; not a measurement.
{"material": "P4/mbm Mo₃B₂(100) on R-3m BaNiF₆(11-20)", "family": "metals on semiconductors and insulators", "design": {"substrate": "BaNiF6", "film": "Mo3B2", "fit": 1}, "method": "One abrupt interface between two stoichiometric slabs in vacuum, at 0 K, with the film strained to the substrate. Indices are on the axes of each space group's standard setting. Each crystal was relaxed beforehand in r²SCAN+rVV10 in VASP. The learned potential PET-MAD ranked its faces and endings, and with D3 chose the arrangement, and but for magnetic metals and some other magnets set the film's thinning and inner displacements and each slab's far face, which DFT holds as they are. r²SCAN+rVV10 in our DFT code (PAW, 480 eV, dipole correction) relaxed up to 6 Å on each side of the interface, and the same atoms of each slab alone, for up to three pairs of endings. The values are those of the pair with the highest work of separation less the cost of its two cuts, which is the potential's less what the bare slabs gain in DFT. Band edges are those of the unstrained bulk crystals in HSE06, plus any spin–orbit shift from r²SCAN in VASP, lined up by the atoms' potentials in each slab's middle, and followed to the interface along any field there.", "check_against_measurements": {"summary": "The barriers were compared with published measurements on 249 pairs, whatever face was measured and with a pair's two barriers related by its measured gap, and were 0.45 eV off for electrons and 0.53 for holes (root mean square), with the largest misses on wide gaps. Their differences between two substrates under one metal beat predicting none, though for electrons only narrowly without the gaps of over 5 eV, but those between two metals on one substrate didn't: they were 0.44 eV off against 0.38, though 70% of those measured at 0.2 eV or more had the right sign. The works were compared with those of 62 pairs, mostly from liquid drops on ceramics or glass and then raised by 28% (the median by which the solid metals' calculated surface energies exceed their liquids' measured surface tensions), and were 0.76 J/m² too high on average, most of all on nitrides, SiC and diamond, and their differences were worse than predicting none (1.04 against 0.54 J/m²). The dipole is unchecked. Where two metals' barriers were calculated to differ by 0.65 eV or more, the measured difference was typically a third of that, so a ranking of metals is the calculation's, and may not hold in real contacts. The 25 electron barriers that were calculated at 0.6 eV or less, with 1.5 eV or more for holes, were 0.5 eV too low on average. About a fifth of the library was added after this comparison: most of its magnets, ordered alloys and semimetals, every crystal of over 24 atoms, and those with Pr, Nd or a noble gas. Eleven electron barriers with those metals, seven of them Cr's, were then 0.77 eV off, or 0.43 without Cr on BN, which was 2.2 eV too low. Three more were stopped unfinished.", "properties": {"electron barrier": {"bar": "missed, with an error in a change of substrate of 0.63 eV, against a bar of 0.40 and 1.31 for predicting no change", "least_change_taken_as_resolved": "0.65 eV"}, "hole barrier": {"bar": "missed, with an error in a change of substrate of 0.80 eV, against a bar of 0.40 and 1.71 for predicting no change", "least_change_taken_as_resolved": "0.8 eV"}}, "failed": {"a barrier's change between two metals on one substrate": "an error of 0.44 eV, against a bar of 0.40 and 0.38 for predicting no change", "work of separation": "an error in a change of 1.04 J/m², against a bar of 0.45 and 0.54 for predicting no change"}}, "known_limit": "Against measurements of liquid metals on crystals with a gap, this method's works of separation did worse than predicting no change. They are those of ideal, clean faces, and can be many times the measured ones, above all on diamond, SiC and nitrides.", "warnings": ["Nothing tests how far the two crystals would react in time, or whether this interface could be grown. Other faces, endings or oxygen contents can give very different values."], "caution": "Some of these results are doubtful; see the notes after them.", "substrate": {"formula": "BaNiF6", "space_group": "R-3m", "lattice_lengths_A": [7.248, 7.248, 6.913], "face": "(11-20)", "cells_in_the_ending": 1, "outer_planes_before_relaxing": "F₂, BaNiF₂ at 1.2 Å, F₂ at 2.5 Å", "on_the_relaxed_bare_face": "each element's outermost atom lies at a depth of 0.0 Å for F, 1.2 Å for Ni and 1.3 Å for Ba", "hse06_gap_eV": 3.98, "r2scan_rvv10_gap_without_spin_orbit_coupling_eV": 2.13, "spin_orbit_coupling_included": true, "bare_ionisation_energy_eV": 10.6, "bare_electron_affinity_eV": 6.62}, "film": {"formula": "Mo3B2", "space_group": "P4/mbm", "lattice_lengths_A": [6.01, 6.01, 3.142], "face": "(100)", "cells_in_the_ending": 1, "outer_planes_before_relaxing": "Mo, B at 0.4 Å, Mo at 1.0 Å, B at 1.7 Å", "on_the_relaxed_bare_face": "each element's outermost atom lies at a depth of 0.0 Å for Mo and 0.3 Å for B", "note": "The lattice lengths are the unstrained crystal's, and the bare levels the strained film's.", "bare_work_function_eV": 4.53}, "fit": "3 cells of Mo₃B₂(100) on 2 of BaNiF₆(11-20), with [011] along [0001], in 57.9 Å² and 140 atoms; the film is strained by +2.3% and −0.2% in the plane and −0.5% along its normal", "values": {"electron_barrier_eV": 0.48, "hole_barrier_eV": 3.5, "work_of_separation_J_per_m2": 3.49, "shortest_distance_across_A": 1.96, "interface_dipole_eV": -2.57}, "standard_errors": {"electron_barrier_eV": 0.2, "hole_barrier_eV": 0.2, "interface_dipole_eV": 0.2}, "definitions": {"electron_barrier_eV": "The substrate's conduction edge less the Fermi level.", "hole_barrier_eV": "The Fermi level less the substrate's valence edge.", "work_of_separation_J_per_m2": "The energy to part the interface into two relaxed slabs, with the film still strained.", "shortest_distance_across_A": "The shortest distance between an atom of the substrate and one of the film.", "interface_dipole_eV": "How far joining raises the film's levels against the substrate's, from where a common vacuum level puts them.", "standard_errors": "Rough allowances for tied endings, a field in a slab, charge in r²SCAN's bands or a semimetal's gap on the k-mesh. They aren't statistical, and leave out the method's own error."}, "search": ["the learned potential PET-MAD, with D3's dispersion, relaxed 30 placings of 3 pairs of endings, and has a work of separation of 3.76 J/m² for this one", "BaNiF₆ ends, before relaxing and in one cell of its face, in F₂, BaNiF₂ at 1.2 Å, F₂ at 2.5 Å", "Mo₃B₂ ends, before relaxing and in one cell of its face, in Mo, B at 0.4 Å, Mo at 1.0 Å, B at 1.7 Å"], "other_endings": ["in the same DFT with Mo₃B₂ ending in Mo, B at 0.7 Å, Mo at 1.0 Å, Mo at 2.0 Å, which ranks 0.17 J/m² behind: electron barrier 0.47 eV, hole barrier 3.51 eV, dipole −3.25 eV and work of separation 3.58 J/m², with a bare work function of 3.83 eV for Mo₃B₂ and Mo–F nearest across (its joined cell's furthest atom, of F, moved 2.28 Å; less sure, for charge in r²SCAN's own bands, a rearranged joined cell and the start of a reaction or of mixing)", "in the same DFT with Mo₃B₂ ending in B, Mo at 0.4 Å, Mo at 1.3 Å, B at 1.7 Å, which ranks 0.99 J/m² behind: electron barrier 0.50 eV, hole barrier 3.49 eV, dipole −2.47 eV and work of separation 2.76 J/m², with a bare work function of 4.64 eV for Mo₃B₂ and Mo–F nearest across (its joined cell's furthest atom, of Ni, moved 1.34 Å; less sure, for charge in r²SCAN's own bands, a rearranged joined cell and the start of a reaction or of mixing)"], "bonding": "shortest distance across 1.96 Å (Mo–F, the film's atom first); contacts within 1.17 times their covalent radii and 0.7 Å of both atoms' shortest: Mo–F 19.0 per nm² at 1.96–2.39 Å", "structure": {"cell_A": [[3.335, 6.056, 0.0], [-6.219, 6.056, 0.0], [0.0, 0.0, 43.2]], "symbols": "F F Ba Ni F F F F F F Ba Ni F F F F F F Ba Ni F F F F F F Ba Ni F F F F F F Ba Ni F F F F F F Ba Ni F F F F F F Ba Ni F F F F F F Ba Ni F F F F F F Ba Ni F F F F F F Ba Ni F F F F Mo B Mo B Mo Mo B Mo B Mo Mo B Mo B Mo Mo B Mo B Mo Mo B Mo B Mo Mo B Mo B Mo Mo B Mo B Mo Mo B Mo B Mo Mo B Mo B Mo Mo B Mo B Mo Mo B Mo B Mo Mo B Mo B Mo", "substrate_atoms": 80, "positions_from_the_learned_potential_A": [[-3.46, 9.73, 6.53], [0.54, 2.41, 6.55], [-1.44, 6.06, 7.9], [1.67, 3.03, 7.75], [-3.77, 7.48, 7.72], [0.89, 4.64, 7.75], [0.56, 2.43, 9.04], [-3.41, 9.68, 9.02], [-2.71, 6.65, 10.24], [-0.19, 5.48, 10.25], [-0.72, 3.03, 11.45], [0.94, 6.06, 11.49], [1.69, 4.45, 11.47], [-4.58, 7.67, 11.49], [-0.19, 5.47, 12.73], [-2.69, 6.64, 12.73], [-3.41, 9.67, 13.87], [0.53, 2.44, 13.87], [-1.44, 6.06, 15.11], [-4.55, 9.08, 15.11], [-3.81, 7.47, 15.11], [0.93, 4.65, 15.11], [0.53, 2.44, 16.35], [-3.41, 9.67, 16.35], [-2.69, 6.64, 17.5], [-0.19, 5.47, 17.5], [-0.76, 3.05, 18.49], [0.97, 6.04, 18.73], [1.76, 4.43, 18.79], [-4.66, 7.6, 19.03], [-0.15, 5.35, 19.97], [-2.72, 6.56, 20.08], [-2.42, 10.46, 22.72], [0.36, 3.45, 22.39], [-5.7, 6.96, 21.89], [2.05, 3.9, 22.8], [-3.85, 8.34, 23.77], [1.64, 5.58, 22.37], [0.78, 3.99, 24.95], [-2.06, 9.86, 25.01], [-2.02, 3.67, 6.53], [-0.9, 8.47, 6.55], [-0.0, 0.01, 7.9], [-3.11, 3.03, 7.75], [1.0, 7.48, 7.72], [-3.89, 4.64, 7.75], [-0.88, 8.48, 9.04], [-1.97, 3.63, 9.02], [2.07, 6.65, 10.24], [-4.97, 5.48, 10.25], [-2.17, 9.09, 11.45], [-3.83, 6.06, 11.49], [-3.09, 4.45, 11.47], [0.2, 7.67, 11.49], [-4.97, 5.47, 12.73], [2.08, 6.64, 12.73], [-1.97, 3.61, 13.87], [-0.91, 8.5, 13.87], [-2.88, 12.11, 15.11], [0.23, 9.08, 15.11], [0.97, 7.47, 15.11], [-3.85, 4.65, 15.11], [-0.91, 8.5, 16.35], [-1.97, 3.61, 16.35], [2.08, 6.64, 17.5], [-4.97, 5.47, 17.5], [-2.15, 9.02, 18.55], [-3.83, 5.99, 18.77], [-3.05, 4.39, 18.7], [0.18, 7.64, 18.8], [-4.88, 5.24, 20.08], [2.12, 6.73, 19.98], [-2.38, 3.68, 21.56], [-1.35, 8.53, 21.3], [-1.08, 5.99, 22.19], [-4.06, 3.96, 22.09], [-0.69, 1.7, 24.14], [-3.58, 5.55, 22.86], [-0.49, 7.87, 24.09], [-2.19, 3.87, 24.92], [2.61, 5.62, 36.67], [0.99, 4.09, 36.34], [-5.3, 7.72, 35.92], [-5.36, 5.39, 35.11], [-0.62, 3.6, 34.77], [2.64, 6.69, 33.94], [0.94, 2.32, 33.54], [-2.03, 10.73, 32.83], [-5.31, 7.03, 32.21], [-0.65, 2.7, 31.83], [2.61, 5.74, 30.93], [0.99, 4.0, 30.54], [-5.29, 7.71, 29.91], [-5.35, 5.34, 29.22], [-0.61, 3.67, 28.82], [2.65, 6.61, 27.96], [0.94, 2.35, 27.6], [-2.03, 10.7, 26.87], [-5.29, 7.04, 26.42], [-0.67, 2.46, 25.94], [-0.58, 5.62, 36.67], [-2.19, 4.09, 36.34], [1.07, 7.72, 35.92], [1.01, 5.39, 35.11], [-0.47, 9.65, 34.77], [-0.54, 6.69, 33.94], [-2.25, 2.32, 33.54], [1.0, 4.68, 32.83], [1.06, 7.03, 32.21], [-0.5, 8.76, 31.83], [-0.57, 5.74, 30.93], [-2.2, 4.0, 30.54], [1.07, 7.71, 29.91], [1.02, 5.35, 29.22], [-0.46, 9.73, 28.82], [-0.56, 6.62, 27.96], [-2.24, 2.35, 27.63], [0.97, 4.66, 26.88], [1.06, 7.02, 26.46], [-0.48, 8.51, 25.94], [-3.76, 5.62, 36.67], [-2.04, 10.14, 36.34], [-2.11, 7.72, 35.92], [-2.17, 5.39, 35.11], [-3.65, 9.65, 34.77], [-3.73, 6.69, 33.94], [-2.1, 8.38, 33.54], [-2.18, 4.68, 32.83], [-2.13, 7.03, 32.21], [-3.68, 8.76, 31.83], [-3.76, 5.74, 30.93], [-2.05, 10.06, 30.54], [-2.11, 7.71, 29.91], [-2.17, 5.34, 29.21], [-3.65, 9.73, 28.8], [-3.73, 6.61, 27.97], [-2.11, 8.4, 27.6], [-2.2, 4.63, 26.86], [-2.15, 7.05, 26.41], [-3.71, 8.53, 25.92]], "relaxed_positions_A": [[-3.46, 9.73, 6.53], [0.54, 2.41, 6.55], [-1.44, 6.06, 7.9], [1.67, 3.03, 7.75], [-3.77, 7.48, 7.72], [0.89, 4.64, 7.75], [0.56, 2.43, 9.04], [-3.41, 9.68, 9.02], [-2.71, 6.65, 10.24], [-0.19, 5.48, 10.25], [-0.72, 3.03, 11.45], [0.94, 6.06, 11.49], [1.69, 4.45, 11.47], [-4.58, 7.67, 11.49], [-0.19, 5.47, 12.73], [-2.69, 6.64, 12.73], [-3.41, 9.67, 13.87], [0.53, 2.44, 13.87], [-1.44, 6.06, 15.11], [-4.55, 9.08, 15.11], [-3.81, 7.47, 15.11], [0.93, 4.65, 15.11], [0.53, 2.44, 16.35], [-3.41, 9.67, 16.35], [-2.69, 6.64, 17.5], [-0.19, 5.47, 17.5], [-0.77, 3.07, 18.54], [0.99, 6.05, 18.75], [1.78, 4.43, 18.81], [-4.69, 7.58, 19.08], [-0.13, 5.37, 19.99], [-2.71, 6.53, 20.08], [-2.43, 10.45, 22.68], [0.33, 3.47, 22.39], [-5.72, 6.97, 21.89], [2.03, 3.9, 22.77], [-3.85, 8.35, 23.74], [1.63, 5.57, 22.31], [0.74, 3.97, 24.92], [-2.06, 9.87, 24.97], [-2.02, 3.67, 6.53], [-0.9, 8.47, 6.55], [-0.0, 0.01, 7.9], [-3.11, 3.03, 7.75], [1.0, 7.48, 7.72], [-3.89, 4.64, 7.75], [-0.88, 8.48, 9.04], [-1.97, 3.63, 9.02], [2.07, 6.65, 10.24], [-4.97, 5.48, 10.25], [-2.17, 9.09, 11.45], [-3.83, 6.06, 11.49], [-3.09, 4.45, 11.47], [0.2, 7.67, 11.49], [-4.97, 5.47, 12.73], [2.08, 6.64, 12.73], [-1.97, 3.61, 13.87], [-0.91, 8.5, 13.87], [-2.88, 12.11, 15.11], [0.23, 9.08, 15.11], [0.97, 7.47, 15.11], [-3.85, 4.65, 15.11], [-0.91, 8.5, 16.35], [-1.97, 3.61, 16.35], [2.08, 6.64, 17.5], [-4.97, 5.47, 17.5], [-2.15, 8.99, 18.61], [-3.84, 5.97, 18.79], [-3.07, 4.36, 18.68], [0.19, 7.65, 18.8], [-4.84, 5.16, 20.17], [2.16, 6.79, 20.0], [-2.39, 3.68, 21.54], [-1.35, 8.5, 21.31], [-1.08, 5.97, 22.21], [-4.08, 3.96, 22.05], [-0.7, 1.71, 24.14], [-3.6, 5.54, 22.82], [-0.53, 7.89, 24.06], [-2.2, 3.86, 24.89], [2.6, 5.62, 36.64], [0.98, 4.09, 36.31], [-5.31, 7.72, 35.89], [-5.36, 5.39, 35.08], [-0.63, 3.6, 34.74], [2.63, 6.69, 33.91], [0.93, 2.32, 33.51], [-2.04, 10.74, 32.81], [-5.32, 7.03, 32.18], [-0.66, 2.7, 31.8], [2.61, 5.74, 30.92], [0.98, 3.99, 30.51], [-5.3, 7.71, 29.87], [-5.37, 5.34, 29.2], [-0.63, 3.66, 28.8], [2.63, 6.6, 27.93], [0.93, 2.34, 27.56], [-2.04, 10.73, 26.84], [-5.31, 7.02, 26.39], [-0.69, 2.48, 25.93], [-0.58, 5.62, 36.64], [-2.2, 4.09, 36.31], [1.06, 7.72, 35.89], [1.01, 5.39, 35.08], [-0.48, 9.65, 34.74], [-0.55, 6.69, 33.91], [-2.26, 2.32, 33.51], [0.99, 4.68, 32.81], [1.05, 7.03, 32.18], [-0.51, 8.76, 31.8], [-0.58, 5.74, 30.91], [-2.21, 3.98, 30.51], [1.06, 7.7, 29.88], [1.0, 5.35, 29.2], [-0.47, 9.72, 28.8], [-0.57, 6.61, 27.93], [-2.26, 2.35, 27.58], [0.96, 4.68, 26.84], [1.04, 7.01, 26.43], [-0.51, 8.53, 25.92], [-3.77, 5.62, 36.64], [-2.05, 10.15, 36.31], [-2.12, 7.72, 35.89], [-2.18, 5.39, 35.08], [-3.66, 9.65, 34.74], [-3.74, 6.69, 33.91], [-2.1, 8.38, 33.51], [-2.19, 4.68, 32.81], [-2.13, 7.03, 32.18], [-3.69, 8.76, 31.8], [-3.76, 5.74, 30.92], [-2.06, 10.04, 30.51], [-2.12, 7.71, 29.87], [-2.19, 5.34, 29.19], [-3.66, 9.71, 28.77], [-3.75, 6.59, 27.95], [-2.12, 8.4, 27.56], [-2.21, 4.66, 26.82], [-2.17, 7.04, 26.38], [-3.72, 8.54, 25.89]], "largest_force_eV_per_A": 0.065}, "notes_on_the_results": {"warnings": ["The Fermi level has reached r²SCAN's own conduction band, whose carriers hold it back, so the barriers are less sure. The edges are read just behind the relaxed atoms.", "The joined cell has rearranged, moving an atom of F in BaNiF₆ by 2.5 Å, and another search could end elsewhere.", "The crystals have begun to react or mix, and the values include that. These atoms have lost at least half of their shortest bonds to their own crystal, and are bonded to the other: 5 F of BaNiF₆ (from Ni to Mo)."]}, "run_times": ["structure search with the learned potential PET-MAD and D3 (140 atoms): 394 s on 16 vCPUs (AMD EPYC).", "r²SCAN+rVV10 potentials and edges of a bulk crystal in our DFT code (8 atoms): 6 s on 16 vCPUs (AMD EPYC).", "HSE06 band edges of a bulk crystal in our DFT code (8 atoms): 9 s on 16 vCPUs (AMD EPYC).", "r²SCAN+rVV10 relaxation of a slab in our DFT code, 7 runs (60 to 140 atoms): 34 to 547 s each on 16 vCPUs (AMD EPYC, Intel Xeon).", "r²SCAN+rVV10 single point of a slab in our DFT code, 7 runs (60 to 140 atoms): 33 to 522 s each on 16 vCPUs (Intel Xeon)."]}